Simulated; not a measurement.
{"formula": "Ca2Nb2O7", "space_group": "P-1", "property": "band gap", "method": {"name": "HSE06, without phonons or spin–orbit coupling, but for the values that name the coupling", "program": "dft"}, "notes": ["HSE06's band edges were sought on its k-mesh, at points where the ground state's bands lie at or near their edges, and where its own levels pointed to a narrower gap. So a place that symmetry doesn't fix is usually taken from those bands, and is only rough.", "Coordinates of k are in the reciprocal axes of the conventional cell."], "values": {"band_gap_eV": 5.74, "gap_type": "indirect", "valence_top_at": "near k = (0.01, 0.25, −0.3)", "conduction_bottom_at": "near k = (−0.05, 0.16, 0.02)", "least_direct_gap_eV": 5.77, "least_direct_gap_at": "near k = (0.07, −0.13, 0.28)", "band_gap_with_spin_orbit_eV": 5.73}, "measured": ["Measured on Ca2Nb2O7 (phase not stated): band gap 4.3 eV (powder)."], "structure": {"cell": {"a": 6.922, "b": 7.282, "c": 7.302, "alpha": 82.17, "beta": 80, "gamma": 64.12}, "sites": [["Ca", "2i", 0.2417, 0.3467, 0.3411], ["Ca", "2i", 0.252, 0.743, 0.9678], ["Nb", "2i", 0.2342, 0.8429, 0.453], ["Nb", "2i", 0.2898, 0.2426, 0.839], ["O", "2i", 0.0494, 0.14, 0.4248], ["O", "2i", 0.1325, 0.1065, 0.9638], ["O", "2i", 0.1338, 0.4245, 0.6647], ["O", "2i", 0.2769, 0.6627, 0.2838], ["O", "2i", 0.3421, 0.3789, 0.0114], ["O", "2i", 0.3853, 0.7445, 0.6529], ["O", "2i", 0.4521, 0.9438, 0.2898]], "relaxed_in": "r²SCAN", "starting_structure": "a guess, made by putting other elements into another crystal's structure, and relaxing or resizing it with learned potentials"}, "ground_state": {"method": "r²SCAN", "program": "dft", "energy_above_hull_meV_per_atom": 62, "band_gap_eV": 4.61, "magnetic_order": "none"}, "notes_on_the_results": {"notes": ["The gap with spin–orbit coupling is HSE06's, less the 0.01 eV that the coupling takes from the gap in r²SCAN on this structure.", "The remaining notes are on the crystal's structure and ground state.", "The crystal lies 62 meV per atom above another structure of this formula, in space group Pna2_1."], "on_the_method": {"known_error": "In our tests on 35 oxides of early transition metals to which it gave over 4 eV, HSE06's gap was always wider than the measured one, mostly an edge of absorption, by 1.0 eV on average."}}, "run_times": {"this_property": ["HSE06 single point with band energies (22 atoms, 3×3×3 k-mesh, bands at 11 k-points): 41 s on 16 vCPUs (AMD EPYC).", "r²SCAN+SOC single point with band energies (22 atoms, 36 k-points, with a search for the band edges over many further k-points): 31 s on 16 vCPUs (AMD EPYC).", "Together these used 19 vCPU-minutes.", "Of these, the runs added for a study of the band edges with spin–orbit coupling (methods run: r²SCAN+SOC) used 8.3 vCPU-minutes.", "A calculation may also rest on runs that weren't added for it."]}}